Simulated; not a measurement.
{"reaction": "IrF6 + SiH4 → Ir(SiH3)F5 + HF", "what": "Silylation in the gas: the SiH3 of SiH4 takes the place of F on Ir, and that leaves with its H.", "about": "One reaction of two uncharged molecules in the gas. The first is a precursor for atomic layer or chemical vapour deposition, a fragment of one or the product of its earlier exchanges, and the other a co-reactant, etchant, by-product or radical that it may meet. Such reactions run where doses overlap, and are only analogues of those on a surface. The reaction was listed by rule, so the same pair may react faster in another way, and its molecules may never have been made. Each is taken as a monomer, though some, such as BH3 and many of Al's, dimerise. Formulas show which atoms are joined, and no multiple bonds.", "method": {"program": "PySCF 2.15.1, in Gaussian basis sets with density fitting. Elements beyond Kr have scalar-relativistic core potentials, and lighter ones no relativity.", "search": "The learned potential OrbMol-v2 searched each molecule's shapes, conformers and spins. It sought the path from random guesses with the bonds half made, and by drawing the free molecules together, and followed each saddle down on both sides. Isomers of one complex are taken to interconvert freely.", "structures": "The lowest few forms of each molecule and the lowest path's saddles were relaxed in ωB97X-D3(BJ), in def2-TZVP with def2-SVP on C and H. So were that path's intermediates, and the reactants' complex and the deepest one where the potential binds them by over 34 kJ/mol, in one whole spin. That functional also gave the harmonic vibrations (by finite differences), the dipoles, the Mayer bond orders and the Hirshfeld charges, whose free atoms are spherical, spin-restricted Hartree–Fock ones."}, "no_result": "No minimum was found in which Ir(SiH3)F5 stays as it's written. In ωB97X-D3(BJ) the lowest of its 6 starts relaxed to a form in which a new F–Si bond has formed and a ligand has left the Ir. So no path was sought.", "run_times": ["search over shapes, conformers and spins, with the learned potential OrbMol-v2, 4 runs (2 to 10 atoms): 12 to 50 s each on 4 vCPUs (AMD EPYC, Intel Xeon).", "ωB97X-D3(BJ) relaxations and vibrations, and single points in four functionals, in PySCF (7 atoms): 3,245 s on 16 vCPUs (AMD EPYC).", "ωB97X-D3(BJ) relaxations and vibrations, and single points in four functionals, in PySCF, 2 runs (2 to 5 atoms): 10 to 24 s each on 4 vCPUs (AMD EPYC).", "ωB97X-D3(BJ) relaxations and vibrations, and single points in four functionals, in PySCF (10 atoms): 7,617 s on 8 vCPUs (AMD EPYC)."]}